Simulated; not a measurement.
{"title": "Electromigration through the bulk of Ti5Si3: activation energies and diffusion coefficients", "crystal": {"formula": "Ti5Si3", "structure": "Mn5Si3 type", "space group": "P6_3/mcm (193)", "r²SCAN conventional cell's edges in Å, and its angles": [7.444, 7.444, 5.112, 90.0, 90.0, 120.0]}, "method": "Plane-wave PAW DFT in our DFT code, in a periodic cell of 144 sites, at the perfect crystal's lattice at 0 K, with no spin–orbit coupling or zero-point energy. The learned potential PET-MAD proposed the starting structures, and gives none of the values. Structures and vibrations are r²SCAN's, without spin, with 0.25 eV of Gaussian smearing and k-points about 0.24 Å⁻¹ apart. Energies are single points on an interpolated mesh that is three times as fine, extrapolated from 0.15 eV of smearing to none, each with a search for lower electronic and magnetic states at 0.41 Å⁻¹. PBEsol and RPBE take those structures, scaled to their own volumes of the crystal. The smooth cutoff's middle is 360 eV in r²SCAN and 360 eV in the others. Each energy is corrected to zero pressure, by r²SCAN's stress and bulk modulus. Saddles are from climbing-image elastic bands, and each carrier counts only the lowest routes that were found.", "lab_check": "This method missed its lab check. The main method differed from the measured values of 12 energies of vacancies' formation and migration by 12% on average; 5 elements' activation energies of self-diffusion by 3% on average; 5 elements' diffusion coefficients at high temperatures by a factor of 6.9 on average (all too low); 7 tracers' activation energies in compounds by 27% on average (5 too high); and 4 tracers' diffusion coefficients in compounds by a factor of 110 on average (all too low). Those are in Al, Co, Cu, Mo, MoSi2, Ni2Si, Ni3Al, NiAl, TiAl and W, and we found no firm value for Ru, Rh or Ir. Only the compounds' tracers were outside our limits. Compounds were taken as exactly stoichiometric, though a slight excess of one element can move their energies by more than these misses.", "our_tests": "In r²SCAN, in five or six crystals of high symmetry, cells of over twice the size moved 24 single defects' formation energies by 2% on average (0.13 eV at most), and 10 vacancies' barriers by 2% (0.08 eV). One of those cells' 9 searches for an interstitial missed its lowest form, by 0.2 eV. Denser k-points moved such energies by under 1% on average, and prefactors by up to threefold. A second search, on another potential, repeated 20 of 20 defects' barriers, and VASP's single points differed on 13 by under 1% on average (0.04 eV at most). A search can still miss a lower form or route. ", "about": "A current moves atoms by biasing their diffusion, and this gives that diffusion through the bulk, from the listed carriers alone. Their walks' count of parallel paths can be threefold off. A narrow line's surfaces and boundaries are usually faster. An activation energy is the slope of an Arrhenius plot at 300 °C, and includes the carrier's formation. An element's D is its drift speed under a unit force on its atoms, times kT. It counts only net transport. Cycles that swap like atoms add nothing to it, so a tracer can diffuse many times faster, with a lower activation energy. The faster element's drift first changes the composition, while a void needs whole formula units to leave, whose D is that with the composition kept. The divacancy has one vacancy of each element, and an antisite's vacancy is on the sites that the antisite has joined. Defects are dilute and in equilibrium, which a real film may be far from at 400 °C or less. All methods take their entropies from r²SCAN's classical harmonic vibrations, with any under 1.0 THz raised to that, and with an even thermal expansion to first order. Electrons' and spins' entropies are left out. A compound's formation energies are effective ones: the slope of the Arrhenius plot of a defect's number at 300 °C, at a fixed composition, which is about zero for the defect that holds an excess. An excess of either element is held in solution, though a real crystal may shed it as another phase. The temperatures stand for a working chip, an accelerated test and the hottest step in making its wiring, at zero pressure. The current's force isn't calculated here.", "carriers that rest as other defects, in r²SCAN": {"Ti interstitial": "Ti on Si's site and Si interstitial"}, "by composition": {"stoichiometric": {"in the basal plane": {"each carrier's activation energy at its limiting saddle, eV": {"Si vacancy": {"r²SCAN": 6.33, "PBEsol": 6.19, "RPBE": 5.84}, "Ti vacancy": {"r²SCAN": 5.85, "PBEsol": 5.9, "RPBE": 5.4}, "Si antisite with a vacancy": {"r²SCAN": 8.99, "PBEsol": 8.9, "RPBE": 8.34}, "Ti antisite with a vacancy": {"r²SCAN": 6.62, "PBEsol": 6.37, "RPBE": 6.05}, "divacancy": {"r²SCAN": 6.36, "PBEsol": 6.29, "RPBE": 5.79}, "Si interstitial": {"r²SCAN": 6.19, "PBEsol": 6.04, "RPBE": 5.79}, "Ti interstitial": {"r²SCAN": 5.45, "PBEsol": 5.1, "RPBE": 5.12}}, "Si": {"set mainly, in r²SCAN at 300 °C, by the": "Si interstitial", "activation energy, eV": {"r²SCAN": 6.2, "PBEsol": 6.05, "RPBE": 5.81, "spread": "0.39 eV, or 7% of their mean size"}, "r²SCAN prefactor, cm²/s": 200.0, "r²SCAN activation volume, in atoms' volumes": 0.37, "log10 of D, in cm²/s": {"100 °C": {"r²SCAN": -81.6, "PBEsol": -79.4, "RPBE": -76.3, "spread": 5.3}, "300 °C": {"r²SCAN": -52.3, "PBEsol": -50.9, "RPBE": -48.9, "spread": 3.4}, "400 °C": {"r²SCAN": -44.2, "PBEsol": -43.0, "RPBE": -41.3, "spread": 2.9}}}, "Ti": {"set mainly, in r²SCAN at 300 °C, by the": "Ti interstitial", "activation energy, eV": {"r²SCAN": 5.46, "PBEsol": 5.12, "RPBE": 5.14, "spread": "0.34 eV, or 6% of their mean size"}, "r²SCAN prefactor, cm²/s": 40.0, "r²SCAN activation volume, in atoms' volumes": 0.23, "log10 of D, in cm²/s": {"100 °C": {"r²SCAN": -72.2, "PBEsol": -67.6, "RPBE": -67.9, "spread": 4.6}, "300 °C": {"r²SCAN": -46.4, "PBEsol": -43.5, "RPBE": -43.7, "spread": 2.9}, "400 °C": {"r²SCAN": -39.3, "PBEsol": -36.8, "RPBE": -37.0, "spread": 2.5}}}, "whole formula units": {"set mainly, in r²SCAN at 300 °C, by the": "Si interstitial", "activation energy, eV": {"r²SCAN": 6.2, "PBEsol": 6.05, "RPBE": 5.81, "spread": "0.39 eV, or 7% of their mean size"}, "r²SCAN prefactor, cm²/s": 400.0, "r²SCAN activation volume, in atoms' volumes": 0.37, "log10 of D, in cm²/s": {"100 °C": {"r²SCAN": -81.1, "PBEsol": -79.0, "RPBE": -75.8, "spread": 5.3}, "300 °C": {"r²SCAN": -51.9, "PBEsol": -50.5, "RPBE": -48.5, "spread": 3.4}, "400 °C": {"r²SCAN": -43.8, "PBEsol": -42.6, "RPBE": -40.9, "spread": 2.9}}}}, "along c": {"each carrier's activation energy at its limiting saddle, eV": {"Si vacancy": {"r²SCAN": 4.46, "PBEsol": 4.35, "RPBE": 4.08}, "Ti vacancy": {"r²SCAN": 4.36, "PBEsol": 4.43, "RPBE": 4.01}, "Si antisite with a vacancy": {"r²SCAN": 7.96, "PBEsol": 7.81, "RPBE": 7.31}, "Ti antisite with a vacancy": {"r²SCAN": 5.77, "PBEsol": 5.55, "RPBE": 5.31}, "divacancy": {"r²SCAN": 5.5, "PBEsol": 5.49, "RPBE": 5.05}, "Si interstitial": {"r²SCAN": 4.13, "PBEsol": 3.95, "RPBE": 3.84}, "Ti interstitial": {"r²SCAN": 3.32, "PBEsol": 3.05, "RPBE": 3.26}}, "Si": {"set mainly, in r²SCAN at 300 °C, by the": "Si interstitial", "activation energy, eV": {"r²SCAN": 4.13, "PBEsol": 3.95, "RPBE": 3.84, "spread": "0.29 eV, or 7% of their mean size"}, "r²SCAN prefactor, cm²/s": 4.0, "r²SCAN activation volume, in atoms' volumes": 0.27, "log10 of D, in cm²/s": {"100 °C": {"r²SCAN": -55.2, "PBEsol": -52.8, "RPBE": -51.2, "spread": 4.0}, "300 °C": {"r²SCAN": -35.7, "PBEsol": -34.2, "RPBE": -33.2, "spread": 2.5}, "400 °C": {"r²SCAN": -30.3, "PBEsol": -29.0, "RPBE": -28.2, "spread": 2.1}}}, "Ti": {"set mainly, in r²SCAN at 300 °C, by the": "Ti interstitial", "activation energy, eV": {"r²SCAN": 3.32, "PBEsol": 3.05, "RPBE": 3.27, "spread": "0.27 eV, or 8% of their mean size"}, "r²SCAN prefactor, cm²/s": 0.2, "r²SCAN activation volume, in atoms' volumes": -0.09, "log10 of D, in cm²/s": {"100 °C": {"r²SCAN": -45.5, "PBEsol": -41.8, "RPBE": -44.7, "spread": 3.7}, "300 °C": {"r²SCAN": -29.8, "PBEsol": -27.5, "RPBE": -29.3, "spread": 2.3}, "400 °C": {"r²SCAN": -25.5, "PBEsol": -23.5, "RPBE": -25.1, "spread": 2.0}}}, "whole formula units": {"set mainly, in r²SCAN at 300 °C, by the": "Si interstitial", "activation energy, eV": {"r²SCAN": 4.13, "PBEsol": 3.95, "RPBE": 3.84, "spread": "0.29 eV, or 7% of their mean size"}, "r²SCAN prefactor, cm²/s": 10.0, "r²SCAN activation volume, in atoms' volumes": 0.27, "log10 of D, in cm²/s": {"100 °C": {"r²SCAN": -54.8, "PBEsol": -52.4, "RPBE": -50.8, "spread": 4.0}, "300 °C": {"r²SCAN": -35.3, "PBEsol": -33.7, "RPBE": -32.7, "spread": 2.6}, "400 °C": {"r²SCAN": -29.9, "PBEsol": -28.6, "RPBE": -27.7, "spread": 2.2}}}}}, "0.2 at.% more Si": {"in the basal plane": {"each carrier's activation energy at its limiting saddle, eV": {"Si vacancy": {"r²SCAN": 7.94, "PBEsol": 7.64, "RPBE": 7.31}, "Ti vacancy": {"r²SCAN": 4.89, "PBEsol": 5.03, "RPBE": 4.52}, "Si antisite with a vacancy": {"r²SCAN": 5.46, "PBEsol": 5.71, "RPBE": 5.12}, "Ti antisite with a vacancy": {"r²SCAN": 10.8, "PBEsol": 10.13, "RPBE": 9.86}, "divacancy": {"r²SCAN": 7.0, "PBEsol": 6.87, "RPBE": 6.37}, "Si interstitial": {"r²SCAN": 4.59, "PBEsol": 4.59, "RPBE": 4.33}, "Ti interstitial": {"r²SCAN": 6.41, "PBEsol": 5.97, "RPBE": 6.0}}, "Si": {"set mainly, in r²SCAN at 300 °C, by the": "Si interstitial", "activation energy, eV": {"r²SCAN": 4.6, "PBEsol": 4.6, "RPBE": 4.34, "spread": "0.26 eV, or 6% of their mean size"}, "r²SCAN prefactor, cm²/s": 0.2, "r²SCAN activation volume, in atoms' volumes": 0.34, "log10 of D, in cm²/s": {"100 °C": {"r²SCAN": -62.7, "PBEsol": -62.7, "RPBE": -59.3, "spread": 3.4}, "300 °C": {"r²SCAN": -41.0, "PBEsol": -41.0, "RPBE": -38.9, "spread": 2.1}, "400 °C": {"r²SCAN": -35.0, "PBEsol": -35.0, "RPBE": -33.2, "spread": 1.8}}}, "Ti": {"set mainly, in r²SCAN at 300 °C, by the": "Ti vacancy", "activation energy, eV": {"r²SCAN": 4.88, "PBEsol": 5.03, "RPBE": 4.51, "spread": "0.51 eV, or 11% of their mean size"}, "r²SCAN prefactor, cm²/s": 0.08, "r²SCAN activation volume, in atoms' volumes": 1.29, "log10 of D, in cm²/s": {"100 °C": {"r²SCAN": -67.1, "PBEsol": -69.0, "RPBE": -62.2, "spread": 6.8}, "300 °C": {"r²SCAN": -44.0, "PBEsol": -45.3, "RPBE": -40.9, "spread": 4.4}, "400 °C": {"r²SCAN": -37.7, "PBEsol": -38.7, "RPBE": -35.0, "spread": 3.7}}}, "whole formula units": {"set mainly, in r²SCAN at 300 °C, by the": "Ti vacancy", "activation energy, eV": {"r²SCAN": 4.88, "PBEsol": 5.03, "RPBE": 4.51, "spread": "0.51 eV, or 11% of their mean size"}, "r²SCAN prefactor, cm²/s": 0.1, "r²SCAN activation volume, in atoms' volumes": 1.29, "log10 of D, in cm²/s": {"100 °C": {"r²SCAN": -66.9, "PBEsol": -68.8, "RPBE": -62.0, "spread": 6.8}, "300 °C": {"r²SCAN": -43.8, "PBEsol": -45.1, "RPBE": -40.7, "spread": 4.4}, "400 °C": {"r²SCAN": -37.5, "PBEsol": -38.5, "RPBE": -34.8, "spread": 3.7}}}}, "along c": {"each carrier's activation energy at its limiting saddle, eV": {"Si vacancy": {"r²SCAN": 6.07, "PBEsol": 5.8, "RPBE": 5.54}, "Ti vacancy": {"r²SCAN": 3.4, "PBEsol": 3.56, "RPBE": 3.13}, "Si antisite with a vacancy": {"r²SCAN": 4.43, "PBEsol": 4.63, "RPBE": 4.09}, "Ti antisite with a vacancy": {"r²SCAN": 9.94, "PBEsol": 9.32, "RPBE": 9.12}, "divacancy": {"r²SCAN": 6.14, "PBEsol": 6.07, "RPBE": 5.64}, "Si interstitial": {"r²SCAN": 2.52, "PBEsol": 2.5, "RPBE": 2.37}, "Ti interstitial": {"r²SCAN": 4.28, "PBEsol": 3.92, "RPBE": 4.14}}, "Si": {"set mainly, in r²SCAN at 300 °C, by the": "Si interstitial", "activation energy, eV": {"r²SCAN": 2.52, "PBEsol": 2.5, "RPBE": 2.37, "spread": "0.15 eV, or 6% of their mean size"}, "r²SCAN prefactor, cm²/s": 0.005, "r²SCAN activation volume, in atoms' volumes": 0.25, "log10 of D, in cm²/s": {"100 °C": {"r²SCAN": -36.3, "PBEsol": -36.0, "RPBE": -34.3, "spread": 2.0}, "300 °C": {"r²SCAN": -24.4, "PBEsol": -24.3, "RPBE": -23.1, "spread": 1.3}, "400 °C": {"r²SCAN": -21.1, "PBEsol": -21.0, "RPBE": -20.0, "spread": 1.1}}}, "Ti": {"set mainly, in r²SCAN at 300 °C, by the": "Ti vacancy", "activation energy, eV": {"r²SCAN": 3.4, "PBEsol": 3.75, "RPBE": 3.13, "spread": "0.62 eV, or 18% of their mean size"}, "r²SCAN prefactor, cm²/s": 0.008, "r²SCAN activation volume, in atoms' volumes": 0.81, "log10 of D, in cm²/s": {"100 °C": {"r²SCAN": -48.0, "PBEsol": -50.2, "RPBE": -44.4, "spread": 5.8}, "300 °C": {"r²SCAN": -32.0, "PBEsol": -33.1, "RPBE": -29.6, "spread": 3.5}, "400 °C": {"r²SCAN": -27.5, "PBEsol": -28.2, "RPBE": -25.5, "spread": 2.7}}}, "whole formula units": {"set mainly, in r²SCAN at 300 °C, by the": "Ti vacancy", "activation energy, eV": {"r²SCAN": 3.4, "PBEsol": 3.75, "RPBE": 3.13, "spread": "0.62 eV, or 18% of their mean size"}, "r²SCAN prefactor, cm²/s": 0.01, "r²SCAN activation volume, in atoms' volumes": 0.81, "log10 of D, in cm²/s": {"100 °C": {"r²SCAN": -47.8, "PBEsol": -50.0, "RPBE": -44.2, "spread": 5.8}, "300 °C": {"r²SCAN": -31.8, "PBEsol": -32.9, "RPBE": -29.4, "spread": 3.5}, "400 °C": {"r²SCAN": -27.3, "PBEsol": -28.0, "RPBE": -25.3, "spread": 2.7}}}}}, "0.2 at.% more Ti": {"in the basal plane": {"each carrier's activation energy at its limiting saddle, eV": {"Si vacancy": {"r²SCAN": 5.33, "PBEsol": 5.29, "RPBE": 4.93}, "Ti vacancy": {"r²SCAN": 6.45, "PBEsol": 6.44, "RPBE": 5.95}, "Si antisite with a vacancy": {"r²SCAN": 11.19, "PBEsol": 10.89, "RPBE": 10.35}, "Ti antisite with a vacancy": {"r²SCAN": 4.01, "PBEsol": 4.01, "RPBE": 3.67}, "divacancy": {"r²SCAN": 5.96, "PBEsol": 5.93, "RPBE": 5.42}, "Si interstitial": {"r²SCAN": 7.2, "PBEsol": 6.95, "RPBE": 6.71}, "Ti interstitial": {"r²SCAN": 4.85, "PBEsol": 4.56, "RPBE": 4.57}}, "Si": {"set mainly, in r²SCAN at 300 °C, by the": "Ti antisite with a vacancy", "activation energy, eV": {"r²SCAN": 3.99, "PBEsol": 4.01, "RPBE": 3.67, "spread": "0.35 eV, or 9% of their mean size"}, "r²SCAN prefactor, cm²/s": 0.0001, "r²SCAN activation volume, in atoms' volumes": 0.9, "log10 of D, in cm²/s": {"100 °C": {"r²SCAN": -57.7, "PBEsol": -58.0, "RPBE": -53.4, "spread": 4.6}, "300 °C": {"r²SCAN": -38.9, "PBEsol": -39.1, "RPBE": -36.2, "spread": 2.9}, "400 °C": {"r²SCAN": -33.7, "PBEsol": -33.9, "RPBE": -31.4, "spread": 2.5}}}, "Ti": {"set mainly, in r²SCAN at 300 °C, by the": "Ti antisite with a vacancy", "activation energy, eV": {"r²SCAN": 3.99, "PBEsol": 4.36, "RPBE": 3.67, "spread": "0.70 eV, or 17% of their mean size"}, "r²SCAN prefactor, cm²/s": 2e-05, "r²SCAN activation volume, in atoms' volumes": 0.9, "log10 of D, in cm²/s": {"100 °C": {"r²SCAN": -58.6, "PBEsol": -58.9, "RPBE": -54.3, "spread": 4.6}, "300 °C": {"r²SCAN": -39.8, "PBEsol": -39.5, "RPBE": -37.0, "spread": 2.8}, "400 °C": {"r²SCAN": -34.5, "PBEsol": -33.7, "RPBE": -32.2, "spread": 2.3}}}, "whole formula units": {"set mainly, in r²SCAN at 300 °C, by the": "Ti interstitial", "activation energy, eV": {"r²SCAN": 4.86, "PBEsol": 4.53, "RPBE": 4.6, "spread": "0.33 eV, or 7% of their mean size"}, "r²SCAN prefactor, cm²/s": 3.0, "r²SCAN activation volume, in atoms' volumes": 0.22, "log10 of D, in cm²/s": {"100 °C": {"r²SCAN": -65.1, "PBEsol": -61.3, "RPBE": -61.6, "spread": 3.8}, "300 °C": {"r²SCAN": -42.2, "PBEsol": -39.8, "RPBE": -39.9, "spread": 2.4}, "400 °C": {"r²SCAN": -35.9, "PBEsol": -34.0, "RPBE": -33.9, "spread": 2.0}}}}, "along c": {"each carrier's activation energy at its limiting saddle, eV": {"Si vacancy": {"r²SCAN": 3.46, "PBEsol": 3.44, "RPBE": 3.16}, "Ti vacancy": {"r²SCAN": 4.97, "PBEsol": 4.98, "RPBE": 4.56}, "Si antisite with a vacancy": {"r²SCAN": 10.17, "PBEsol": 9.8, "RPBE": 9.33}, "Ti antisite with a vacancy": {"r²SCAN": 3.16, "PBEsol": 3.2, "RPBE": 2.93}, "divacancy": {"r²SCAN": 5.1, "PBEsol": 5.13, "RPBE": 4.68}, "Si interstitial": {"r²SCAN": 5.13, "PBEsol": 4.85, "RPBE": 4.75}, "Ti interstitial": {"r²SCAN": 2.71, "PBEsol": 2.51, "RPBE": 2.71}}, "Si": {"set mainly, in r²SCAN at 300 °C, by the": "Ti antisite with a vacancy", "activation energy, eV": {"r²SCAN": 3.2, "PBEsol": 3.26, "RPBE": 3.0, "spread": "0.26 eV, or 8% of their mean size"}, "r²SCAN prefactor, cm²/s": 0.0003, "r²SCAN activation volume, in atoms' volumes": 0.63, "log10 of D, in cm²/s": {"100 °C": {"r²SCAN": -46.8, "PBEsol": -47.2, "RPBE": -43.5, "spread": 3.7}, "300 °C": {"r²SCAN": -31.8, "PBEsol": -31.9, "RPBE": -29.6, "spread": 2.3}, "400 °C": {"r²SCAN": -27.6, "PBEsol": -27.7, "RPBE": -25.6, "spread": 2.1}}}, "Ti": {"set mainly, in r²SCAN at 300 °C, by the": "Ti interstitial", "activation energy, eV": {"r²SCAN": 2.72, "PBEsol": 2.51, "RPBE": 2.72, "spread": "0.21 eV, or 8% of their mean size"}, "r²SCAN prefactor, cm²/s": 0.02, "r²SCAN activation volume, in atoms' volumes": -0.1, "log10 of D, in cm²/s": {"100 °C": {"r²SCAN": -38.4, "PBEsol": -35.6, "RPBE": -38.3, "spread": 2.8}, "300 °C": {"r²SCAN": -25.6, "PBEsol": -23.7, "RPBE": -25.6, "spread": 1.9}, "400 °C": {"r²SCAN": -22.0, "PBEsol": -20.5, "RPBE": -22.0, "spread": 1.5}}}, "whole formula units": {"set mainly, in r²SCAN at 300 °C, by the": "Ti antisite with a vacancy", "activation energy, eV": {"r²SCAN": 3.2, "PBEsol": 3.26, "RPBE": 3.0, "spread": "0.26 eV, or 8% of their mean size"}, "r²SCAN prefactor, cm²/s": 0.0007, "r²SCAN activation volume, in atoms' volumes": 0.63, "log10 of D, in cm²/s": {"100 °C": {"r²SCAN": -46.3, "PBEsol": -46.7, "RPBE": -43.1, "spread": 3.6}, "300 °C": {"r²SCAN": -31.3, "PBEsol": -31.5, "RPBE": -29.1, "spread": 2.4}, "400 °C": {"r²SCAN": -27.1, "PBEsol": -27.2, "RPBE": -25.2, "spread": 2.0}}}}}}, "for reference, copper, calculated alike": {"set mainly, in r²SCAN at 300 °C, by the": "Cu vacancy", "activation energy, eV": {"r²SCAN": 1.96, "PBEsol": 2.07, "RPBE": 1.68, "spread": "0.39 eV, or 20% of their mean size"}, "r²SCAN prefactor, cm²/s": 0.05, "r²SCAN activation volume, in atoms' volumes": 0.83, "log10 of D, in cm²/s": {"100 °C": {"r²SCAN": -27.8, "PBEsol": -29.3, "RPBE": -24.1, "spread": 5.2}, "300 °C": {"r²SCAN": -18.6, "PBEsol": -19.5, "RPBE": -16.1, "spread": 3.4}, "400 °C": {"r²SCAN": -16.0, "PBEsol": -16.8, "RPBE": -13.9, "spread": 2.9}}}, "doubts": ["Some of these results are doubtful; see the notes after them."], "notes_on_the_results": {"doubts": ["For the Si vacancy: The potential's search left paths untried or unsettled that might be lower in the basal plane.", "For the Si antisite with a vacancy: The potential's search left paths untried or unsettled that might be lower. The search found other magnetic states, lower by up to 0.11 eV in r²SCAN. Their energies are used, but their structures weren't relaxed again. r²SCAN tends to overstate metals' magnetism.", "For the Ti antisite with a vacancy: The potential's search left paths untried or unsettled that might be lower in the basal plane. The search found other magnetic states, lower by up to 0.16 eV in r²SCAN. Their energies are used, but their structures weren't relaxed again. r²SCAN tends to overstate metals' magnetism.", "For the divacancy: The search found other magnetic states, lower by up to 0.22 eV in r²SCAN. Their energies are used, but their structures weren't relaxed again. r²SCAN tends to overstate metals' magnetism.", "For the Si interstitial: The search found other magnetic states, lower by up to 0.16 eV in r²SCAN. Their energies are used, but their structures weren't relaxed again. r²SCAN tends to overstate metals' magnetism.", "For the Ti interstitial: The potential's search left paths untried or unsettled that might be lower in the basal plane. The search found other magnetic states, lower by up to 0.13 eV in r²SCAN. Their energies are used, but their structures weren't relaxed again. r²SCAN tends to overstate metals' magnetism."]}}